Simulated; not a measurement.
{"title": "Ordered monolayers of R–PO(OH)₂ (R = phenyl) on bare Ir(111)", "method": "Plane-wave PAW DFT in VASP 6.6.1, at 0 K with no vibrations. rev-vdW-DF2 relaxed the structures, and r²SCAN+rVV10, optB88-vdW and BEEF-vdW are single points on those. The three vdW-DFs use VASP's recommended PAW datasets at 500 eV, and r²SCAN+rVV10 harder ones at 600 eV. The single points have real-space projectors, a dipole correction and on a metal a finer mesh of k-points than the relaxations. Smearing is Gaussian, of 0.15 eV on a metal and otherwise 0.03, and energies are extrapolated to none. At each density, rigid molecules with extended chains were packed from random starts, the learned potential PET-MAD-S with D3 relaxed and varied the best of those, and DFT relaxed the lowest few. The free molecule is the lowest of up to four conformers, with its chain extended. A further search started with a ring lying flat on the face, and kept only layers whose every molecule is bound to it.", "known_errors": "This kind of calculation missed our marks against measured monolayers, each of which was compared at its measured density, or else at the one with the lowest energy per molecule. For 33 layers the change of work function was off by 0.5 to 0.6 eV (69 to 87%, by the functional), mostly too negative, which is about as poor as guessing one value. Only 8 of those were measured from a clean face, and there rev-vdW-DF2 was off by 0.4 eV (56%). The tilts of 22 were off by 23° (109%), mostly too large. The thicknesses of 13 were off by 18%, and the densities of 18 by 19%, both mostly too small. The energies are unchecked. A second, harder search of 55 random layers found a packing over 0.1 eV lower for 3 of them, by up to 0.3 eV (16%). It moved their changes of work function, which depend strongly on the packing, by about 0.14 eV (12%) on average, and by up to 1.6 eV. Finer k-points moved 16 layers' energies by at most 0.02 eV (0.3% on average). The layer is a perfect crystal with at most three molecules in its cell, on a flat face. So small a cell can space the heads unevenly, which overstates a layer's crowding. A real layer has disordered chains, domains and pinholes, and may rebuild the face, as thiolates do on Cu, Ag and Au by binding adatoms. The search started from the stated form of the head, with acidic protons free to move, so another form may be lower. No barrier to forming the layer, or to its falling apart, was calculated. The energies leave out the entropy that a gas loses on binding, and any solvent, so they don't by themselves say which density forms. ", "face": {"name": "bare Ir(111)", "made": "The slab was cut from the bulk crystal, with 4 atomic layers. The lowest 2 are held at the bulk's places. It keeps the lattice constants of r²SCAN+rVV10, and was relaxed again in each layer's own cell."}, "molecule": {"formula": "C₆H₇O₃P", "smiles": "OP(=O)(O)c1ccccc1", "R": "phenyl"}, "equation": "R–PO(OH)₂ → RPO₃* + H₂", "notation": "* marks what is on the face, and a negative energy is downhill from the clean face and the gas. A tilt is from the face's normal, and the thickness runs from the clean face's highest atom to each molecule's highest, both other than H, and is averaged over the cell's molecules. The change of work function is that of the vacuum level over the face, against that under the slab.", "layers": [{"molecules_per_nm²": 5.24, "area_per_molecule_Å²": 19.1, "molecules_in_the_cell": 2, "k_points": "5×9", "energy_of_the_equation_per_molecule_eV": {"rev-vdW-DF2": -1.32, "r²SCAN+rVV10": -1.62, "optB88-vdW": -1.52}, "energy_per_area_in_rev-vdW-DF2_eV_per_nm²": -6.9, "change_of_work_function_eV": {"rev-vdW-DF2": -2.2, "r²SCAN+rVV10": -2.09, "optB88-vdW": -2.13, "BEEF-vdW": -1.98}, "work_function_of_the_clean_slab_eV": {"rev-vdW-DF2": 5.78, "r²SCAN+rVV10": 5.64, "optB88-vdW": 5.77, "BEEF-vdW": 5.71}, "tilt_of_each_tail_degrees": [1, 1], "thickness_Å": 7.1, "each_molecule's_bonds_to_the_face_Å": ["O–Ir 2.05, O–Ir 2.05, O–Ir 2.06", "O–Ir 2.05, O–Ir 2.05, O–Ir 2.05"], "packings_relaxed_with_the_potential": 80, "DFT's_other_packings_above_it_eV_per_molecule": [0.01, 0.11]}, {"molecules_per_nm²": 4.49, "area_per_molecule_Å²": 22.3, "molecules_in_the_cell": 2, "k_points": "5×9", "energy_of_the_equation_per_molecule_eV": {"rev-vdW-DF2": -1.26, "r²SCAN+rVV10": -1.54, "optB88-vdW": -1.45}, "energy_per_area_in_rev-vdW-DF2_eV_per_nm²": -5.7, "change_of_work_function_eV": {"rev-vdW-DF2": -2.03, "r²SCAN+rVV10": -1.92, "optB88-vdW": -1.96, "BEEF-vdW": -1.81}, "work_function_of_the_clean_slab_eV": {"rev-vdW-DF2": 5.79, "r²SCAN+rVV10": 5.64, "optB88-vdW": 5.77, "BEEF-vdW": 5.72}, "tilt_of_each_tail_degrees": [2, 2], "thickness_Å": 7.1, "each_molecule's_bonds_to_the_face_Å": ["O–Ir 2.06, O–Ir 2.06, O–Ir 2.07", "O–Ir 2.06, O–Ir 2.06, O–Ir 2.06"], "packings_relaxed_with_the_potential": 80, "DFT's_other_packings_above_it_eV_per_molecule": [0.01, 0.17]}, {"molecules_per_nm²": 3.93, "area_per_molecule_Å²": 25.5, "molecules_in_the_cell": 2, "k_points": "6×6", "energy_of_the_equation_per_molecule_eV": {"rev-vdW-DF2": -1.22, "r²SCAN+rVV10": -1.48, "optB88-vdW": -1.4}, "energy_per_area_in_rev-vdW-DF2_eV_per_nm²": -4.8, "change_of_work_function_eV": {"rev-vdW-DF2": -1.9, "r²SCAN+rVV10": -1.8, "optB88-vdW": -1.83, "BEEF-vdW": -1.68}, "work_function_of_the_clean_slab_eV": {"rev-vdW-DF2": 5.8, "r²SCAN+rVV10": 5.65, "optB88-vdW": 5.78, "BEEF-vdW": 5.73}, "tilt_of_each_tail_degrees": [1, 1], "thickness_Å": 7.1, "each_molecule's_bonds_to_the_face_Å": ["O–Ir 2.07, O–Ir 2.07, O–Ir 2.07", "O–Ir 2.07, O–Ir 2.07, O–Ir 2.08"], "packings_relaxed_with_the_potential": 80, "DFT's_other_packings_above_it_eV_per_molecule": [0.01, 0.03]}], "between_the_densities": {"molecules_per_nm²_with_the_lowest_energy_per_molecule": {"rev-vdW-DF2": 5.24, "r²SCAN+rVV10": 5.24, "optB88-vdW": 5.24, "BEEF-vdW": 3.93}, "one_density_is_within_0.05_eV_of_the_lowest_in_every_method": false, "energy_of_each_added_molecule_eV": {"from 3.93 to 4.49 per nm²": {"rev-vdW-DF2": -1.5, "r²SCAN+rVV10": -2.0, "optB88-vdW": -1.8, "BEEF-vdW": 0.0}, "from 4.49 to 5.24 per nm²": {"rev-vdW-DF2": -1.7, "r²SCAN+rVV10": -2.1, "optB88-vdW": -1.9, "BEEF-vdW": 0.2}}, "note": "An added molecule's energy is a small difference between two layers, which magnifies their errors several times."}, "structure_of_one_layer": {"molecules_per_nm²": 4.49, "cell_Å": [[-9.488, -2.348, 0.0], [0.0, -4.695, 0.0], [0.0, 0.0, 30.0]], "atoms_Å": ["Ir -2.71 -3.13 1.00 held", "Ir -1.36 -3.91 3.21 held", "Ir -0.00 -4.69 5.45", "Ir -8.10 -3.14 7.64", "Ir 0.00 -3.13 1.00 held", "Ir -8.13 -6.26 3.21 held", "Ir -6.78 -2.36 5.44", "Ir -5.46 -3.14 7.64", "Ir -1.36 -0.78 1.00 held", "Ir 0.00 -1.57 3.21 held", "Ir -8.14 -4.69 5.44", "Ir -6.78 -5.47 7.57", "Ir -6.78 -5.48 1.00 held", "Ir -5.42 -1.57 3.21 held", "Ir -4.06 -2.35 5.45", "Ir -2.71 -3.13 7.65", "Ir -8.13 -3.13 1.00 held", "Ir -6.78 -3.91 3.21 held", "Ir -5.41 -4.69 5.44", "Ir -4.09 -5.47 7.64", "Ir -5.42 -3.13 1.00 held", "Ir -4.07 -3.91 3.21 held", "Ir -2.70 -4.69 5.48", "Ir -1.36 -0.78 7.65", "Ir -4.07 -5.48 1.00 held", "Ir -2.71 -1.57 3.21 held", "Ir -1.36 -2.35 5.48", "Ir 0.02 -3.12 7.64", "O -5.41 -3.09 9.70", "P -4.13 -2.35 10.18", "O -4.14 -0.87 9.70", "O -2.83 -3.07 9.71", "C -4.16 -2.33 11.96", "C -4.97 -3.22 12.67", "C -4.98 -3.18 14.07", "C -4.20 -2.25 14.75", "C -3.39 -1.36 14.04", "C -3.36 -1.39 12.65", "H -5.57 -3.95 12.12", "H -5.60 -3.89 14.62", "H -4.22 -2.22 15.84", "H -2.78 -0.62 14.57", "H -2.75 -0.69 12.08", "O -1.24 -0.72 9.71", "P 0.06 -0.00 10.18", "O 0.08 1.48 9.70", "O 1.34 -0.74 9.70", "C 0.09 0.02 11.96", "C 0.91 -0.88 12.67", "C 0.92 -0.84 14.06", "C 0.14 0.09 14.75", "C -0.67 0.98 14.04", "C -0.70 0.95 12.65", "H 1.51 -1.60 12.12", "H 1.54 -1.55 14.62", "H 0.16 0.12 15.84", "H -1.28 1.72 14.57", "H -1.32 1.66 12.09"]}, "run_times": ["rev-vdW-DF2 relaxation of a molecule in VASP, with the learned potential PET-MAD-S choosing the steps, 2 runs (17 atoms): 363 to 450 s each on 32 vCPUs (AMD EPYC, Intel Xeon).", "single points of a molecule in VASP, in rev-vdW-DF2, optB88-vdW, BEEF-vdW (17 atoms): 207 s on 32 vCPUs (Intel Xeon).", "single points of a molecule in VASP, in r²SCAN+rVV10 (17 atoms): 248 s on 32 vCPUs (AMD EPYC).", "rev-vdW-DF2 relaxation of a molecule in VASP, with the learned potential PET-MAD-S choosing the steps (2 atoms): 160 s on 8 vCPUs (AMD EPYC).", "single points of a molecule in VASP, in rev-vdW-DF2, optB88-vdW, BEEF-vdW (2 atoms): 206 s on 8 vCPUs (AMD EPYC).", "single points of a molecule in VASP, in r²SCAN+rVV10 (2 atoms): 183 s on 8 vCPUs (AMD EPYC).", "search over packings with the learned potential PET-MAD-S and D3, 6 runs (54 to 62 atoms): 167 to 390 s each on 32 vCPUs (AMD EPYC).", "rev-vdW-DF2 relaxation in VASP, with the learned potential PET-MAD-S choosing the steps, 9 runs (54 to 62 atoms): 911 to 2,251 s each on 32 vCPUs (AMD EPYC, Intel Xeon).", "rev-vdW-DF2 relaxation in VASP, with the learned potential PET-MAD-S choosing the steps, 10 runs (24 to 32 atoms): 561 to 1,521 s each on 16 vCPUs (AMD EPYC, Intel Xeon).", "single points in VASP, in rev-vdW-DF2, optB88-vdW, BEEF-vdW, 7 runs (54 to 62 atoms): 1,500 to 2,484 s each on 32 vCPUs (AMD EPYC, Intel Xeon).", "single points in VASP, in rev-vdW-DF2, optB88-vdW, BEEF-vdW, 7 runs (24 to 32 atoms): 1,215 to 2,816 s each on 16 vCPUs (AMD EPYC, Intel Xeon).", "single points in VASP, in r²SCAN+rVV10, 6 runs (24 to 62 atoms): 2,091 to 8,129 s each on 32 vCPUs (AMD EPYC, Intel Xeon).", "single points in VASP, in rev-vdW-DF2, with spin, 3 runs (54 to 62 atoms): 459 to 1,065 s each on 32 vCPUs (AMD EPYC, Intel Xeon)."]}